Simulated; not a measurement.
{"solid": "Pd3P", "about": "A crystal that was calculated as a possible film or rival in conductors' atomic layer deposition. It may be unstable, or no solid at these temperatures. It was relaxed from a database's structure, with no shaking. No other forms were searched, so this needn't be the lowest or the usual one.", "method": "Plane-wave PAW DFT, with no Hubbard U or spin–orbit coupling. rev-vdW-DF2 made the structures, and the other functionals are single points on those. Each energy had a search for lower electronic states, and is extrapolated to no smearing. optB88-vdW is close kin to rev-vdW-DF2, so their agreement shows little, and RPBE has no dispersion, which leaves layered and molecular crystals strained or unbound. Every functional's thermal terms come from rev-vdW-DF2's harmonic phonons (by phonopy), at a fixed volume, with no electronic, magnetic or configurational entropy. Melting, sublimation and other changes of phase are ignored.", "lab_check": "This sort of solid hasn't been checked against measurements here.", "formation_in_eV_an_atom": {"from": "solid Pd and black phosphorus", "static_energy": {"rev-vdW-DF2": -0.466, "r²SCAN+rVV10": -0.511, "optB88-vdW": -0.427, "RPBE": -0.486}, "agreement_on_that": "The methods agree on the sign, and range over 0.08 eV an atom, or 18% of their mean.", "enthalpy_at_298_K": {"rev-vdW-DF2": -0.467, "r²SCAN+rVV10": -0.512, "optB88-vdW": -0.428, "RPBE": -0.486}, "free_energy_at_200_°C": {"rev-vdW-DF2": -0.482, "r²SCAN+rVV10": -0.527, "optB88-vdW": -0.443, "RPBE": -0.502}, "free_energy_at_300_°C": {"rev-vdW-DF2": -0.485, "r²SCAN+rVV10": -0.53, "optB88-vdW": -0.446, "RPBE": -0.505}, "free_energy_at_400_°C": {"rev-vdW-DF2": -0.489, "r²SCAN+rVV10": -0.534, "optB88-vdW": -0.45, "RPBE": -0.508}}, "in_rev-vdW-DF2": {"space_group": "Pnma (62)", "volume_in_Å³_an_atom": 14.72, "shortest_distances_in_Å": {"Pd–Pd": 2.814, "P–Pd": 2.318}, "structure": {"cell": {"a_Å": 5.999, "b_Å": 7.494, "c_Å": 5.238, "alpha": 90.0, "beta": 90.0, "gamma": 90.0}, "fractional_positions": "P 0.8820 0.2500 0.4591; P 0.6180 0.7500 0.9591; P 0.3820 0.2500 0.0409; P 0.1180 0.7500 0.5409; Pd 0.0251 0.2500 0.8712; Pd 0.4749 0.7500 0.3712; Pd 0.5251 0.2500 0.6288; Pd 0.9749 0.7500 0.1288; Pd 0.1754 0.0623 0.3360; Pd 0.3246 0.9377 0.8360; Pd 0.6754 0.4377 0.1640; Pd 0.8246 0.5623 0.6640; Pd 0.8246 0.9377 0.6640; Pd 0.6754 0.0623 0.1640; Pd 0.3246 0.5623 0.8360; Pd 0.1754 0.4377 0.3360"}, "phonons": {"atoms_in_the_supercell": 64, "highest_in_cm⁻¹_with_no_LO–TO_splitting": 397, "zero_point_energy_in_eV_an_atom": 0.031, "entropy_at_298_K_in_J/K_a_mole_of_formula_units": 144.4}}, "doubts": ["All four functionals make solid Pd a weak ferromagnet, which the real metal isn't. The energies of formation count from that state."], "run_times": ["rev-vdW-DF2 relaxation of a crystal (16 atoms): 15 s on 16 vCPUs (AMD EPYC).", "rev-vdW-DF2 single point, with a search for lower electronic states (16 atoms): 30 s on 16 vCPUs (AMD EPYC).", "r²SCAN+rVV10 single point, with a search for lower electronic states (16 atoms): 88 s on 16 vCPUs (Intel Xeon).", "optB88-vdW single point, with a search for lower electronic states (16 atoms): 32 s on 16 vCPUs (AMD EPYC).", "RPBE single point, with a search for lower electronic states (16 atoms): 19 s on 16 vCPUs (AMD EPYC).", "rev-vdW-DF2 forces for phonopy's finite displacements, in the DFT code (64 atoms): 271 s on 16 vCPUs (AMD EPYC)."]}